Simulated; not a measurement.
{"property": "segregation of a dopant, solute or vacancy to a planar fault", "host": "SiC", "host_structure": "zinc-blende", "fault": "coherent twin boundary on (1 1 1)", "guest": "Hf on a site of Si, neutral", "series": ["Guests on sites of Si at the coherent twin boundary on (1 1 1) in zinc-blende SiC"], "definition": "A segregation energy is that of the cell with the guest at a site, less that with it at the reference, 8.5 Å from the fault's middle. A negative one means that the fault binds the guest. The twin is a rotated one, which keeps the crystal's polarity. The record is for this charge alone, which needn't be the stable one.", "method": "r²SCAN, with plane waves and PAW, in a fixed periodic cell of 336 sites, in which the faults lie 18 Å apart and the guest 10.7 Å from its images. The learned potential PET-MAD, which knows no charge, relaxed 24 starts, with the guest or its neighbours pushed off each site. r²SCAN relaxed every atom, from each ideal site, shaken and without symmetry. The plane waves faded out smoothly about a cutoff of 390 eV, with Gaussian smearing of 0.01 eV, and energies are taken to zero width. The k-mesh was 2×2×1, shifted off Γ. The DFT code's search for lower electronic states ran on each final structure, and included magnetic ones. HSE06 and PBEsol repeated the main sites as single points on r²SCAN's structures, at 390 and 390 eV. The structures were scaled by 1.000 for PBEsol, which brings the pure host to that functional's own volume. There is no spin–orbit coupling, and no vibration or temperature. Neighbours are listed out to 2.30 Å, or to 1.22 times the nearest one's distance if that is more.", "known_errors": "No segregation energy has been checked against a measurement. Wider or longer cells moved ten guests' energies by 0.003 eV (3%) on average, and at most by 0.019. A search with about three times the starts, and harder shakes, changed one of 32 cases drawn at random by over 0.01 eV: an interstitial H, by 0.08. None of those guests had a lone pair.", "segregation_energy_on_the_site_nearest_the_fault's_middle_eV": {"r2SCAN": 0.025, "HSE06": 0.014, "PBEsol": 0.044}, "agreement": "The methods agree on the sign. They span 0.03, or 108% of their mean size.", "lowest_site_near_the_fault": {"height_ang": 1.57, "segregation_energy_eV": {"r2SCAN": -0.183, "HSE06": -0.195, "PBEsol": -0.14}}, "sites": [{"height_ang": -0.95, "segregation_energy_eV": {"r2SCAN": 0.025, "HSE06": 0.014, "PBEsol": 0.044}, "r2SCAN": {"without_the_guest": {"stacking": "hexagonal", "neighbours_ang": "3 C at 1.888, 1 C at 1.893", "bader_charge_e": 2.88}, "neighbours_ang": "4 C at 2.089", "move_off_the_site_ang": 0.0, "bader_charge_e": 2.08, "gap_on_a_mesh_that_misses_the_band_edges_eV": 2.28}}, {"height_ang": 1.57, "segregation_energy_eV": {"r2SCAN": -0.183, "HSE06": -0.195, "PBEsol": -0.14}, "r2SCAN": {"without_the_guest": {"stacking": "cubic", "neighbours_ang": "4 C at 1.885", "bader_charge_e": 2.9}, "neighbours_ang": "3 C at 2.092, 1 C at 2.112", "move_off_the_site_ang": 0.07, "bader_charge_e": 2.1, "gap_on_a_mesh_that_misses_the_band_edges_eV": 2.3}}, {"height_ang": -3.47, "segregation_energy_eV": {"r2SCAN": -0.004}, "r2SCAN": {"without_the_guest": {"stacking": "cubic", "neighbours_ang": "4 C at 1.886", "bader_charge_e": 2.89}, "neighbours_ang": "4 C at 2.089", "move_off_the_site_ang": 0.01, "bader_charge_e": 2.07, "gap_on_a_mesh_that_misses_the_band_edges_eV": 2.28}}, {"height_ang": 4.09, "segregation_energy_eV": {"r2SCAN": 0.012}, "r2SCAN": {"without_the_guest": {"stacking": "cubic", "neighbours_ang": "4 C at 1.886", "bader_charge_e": 2.89}, "neighbours_ang": "3 C at 2.088, 1 C at 2.093", "move_off_the_site_ang": 0.0, "bader_charge_e": 2.07, "gap_on_a_mesh_that_misses_the_band_edges_eV": 2.29}}, {"height_ang": 6.6, "segregation_energy_eV": {"r2SCAN": 0.003}, "r2SCAN": {"without_the_guest": {"stacking": "cubic", "neighbours_ang": "4 C at 1.886", "bader_charge_e": 2.89}, "neighbours_ang": "3 C at 2.088, 1 C at 2.093", "move_off_the_site_ang": 0.0, "bader_charge_e": 2.07, "gap_on_a_mesh_that_misses_the_band_edges_eV": 2.28}}, {"height_ang": -8.5, "role": "the reference", "stands_at_eV": 0.0, "r2SCAN": {"without_the_guest": {"stacking": "cubic", "neighbours_ang": "4 C at 1.886", "bader_charge_e": 2.89}, "neighbours_ang": "3 C at 2.088, 1 C at 2.093", "move_off_the_site_ang": 0.0, "bader_charge_e": 2.07, "gap_on_a_mesh_that_misses_the_band_edges_eV": 2.28}}], "change_in_the_fault's_energy_for_each_percent_of_those_sites_mJ_per_m2": {"about": "It's an estimate for dilute guests spread at random, with no segregation. One part sums the energies on the 4 atomic planes of Si nearest the fault, and is uncertain by about 0.4, from the reference alone. The other is from the fault's own stress, as each per cent changes the lattice by +0.164%, taken as alike along all axes.", "r2SCAN": -2.0, "its_parts": {"from_the_sites": -2.9, "from_the_lattice": 1.0}}, "relaxation_volume_at_the_reference_from_the_cell's_pressure_r2SCAN_ang3": 10.2, "clean_fault_r2SCAN": {"energy_mJ_per_m2": -2.4, "expansion_along_the_normal_ang": 0.007, "volume_for_each_site_ang3": 10.34}, "perfect_crystal_r2SCAN": {"space_group": "F-43m (216)", "unstrained_cell_to_which_the_indices_refer": {"a_ang": 4.356, "b_ang": 4.356, "c_ang": 4.356, "alpha": 90.0, "beta": 90.0, "gamma": 90.0}, "bulk_modulus_at_fixed_shape_and_sites_GPa": 227, "unstrained_gap_eV": 1.72}, "structures_r2SCAN": {"about": "The atoms are those nearest the guest, in Å from it, with z along the fault's normal.", "cell_ang": [[9.241, -5.336, 0.0], [0.0, 10.671, 0.0], [0.0, 0.0, 35.227]], "at_a_height_of_-0.95_ang": ["Hf 0.000 0.000 0.000", "C 0.000 0.000 2.086", "C 1.703 0.983 -0.706", "C 0.000 -1.967 -0.706", "C -1.703 0.983 -0.705", "Si 3.122 0.015 -0.009", "Si 1.575 2.696 -0.009", "Si -1.548 -2.712 -0.009", "Si 1.548 -2.712 -0.009", "Si -3.123 0.015 -0.009", "Si -1.575 2.696 -0.009", "Si 1.557 0.899 2.566", "Si 0.000 -1.798 2.566", "Si -1.557 0.899 2.566", "Si 1.570 0.907 -2.558", "Si 0.000 -1.813 -2.558", "Si -1.570 0.906 -2.558"], "at_the_reference": ["Hf 0.000 0.000 0.000", "C 1.702 0.982 -0.705", "C 0.000 -1.965 -0.705", "C -1.702 0.982 -0.705", "C 0.000 0.000 2.093", "Si 1.570 2.698 -0.012", "Si 3.122 0.010 -0.012", "Si -1.552 -2.709 -0.012", "Si 1.552 -2.709 -0.012", "Si -3.122 0.010 -0.012", "Si -1.570 2.699 -0.012", "Si -1.555 -0.898 2.560", "Si 1.555 -0.898 2.560", "Si 0.000 1.796 2.560", "Si 1.570 0.906 -2.558", "Si 0.000 -1.813 -2.558", "Si -1.570 0.906 -2.558"]}, "run_times": ["r²SCAN relaxation of the perfect crystal, in the DFT code (2 atoms): 8 s on 8 vCPUs (AMD EPYC).", "r²SCAN relaxation of a fault, with single points of it and of the perfect crystal, in the DFT code (28 atoms): 40 s on 16 vCPUs (AMD EPYC).", "a search of a guest's sites and forms on the learned potential PET-MAD (336 atoms): 235 s on 16 vCPUs (AMD EPYC).", "r²SCAN runs of the wide cell without a guest, in the DFT code, 2 runs (336 atoms): 37 to 84 s each on 16 vCPUs (AMD EPYC, AMD EPYC 9755).", "r²SCAN relaxation and single point of a guest at one site, in the DFT code, 6 runs (336 atoms): 291 to 607 s each on 16 vCPUs (AMD EPYC, Intel Xeon).", "HSE06 single points on r²SCAN's structures, in the DFT code (336 atoms): 2,188 s on 32 vCPUs (AMD EPYC 9755).", "PBEsol search for the perfect crystal's volume, in the DFT code (2 atoms): 3 s on 8 vCPUs (AMD EPYC).", "PBEsol single points on r²SCAN's structures, in the DFT code, 3 runs (336 atoms): 129 to 178 s each on 16 vCPUs (AMD EPYC, Intel Xeon)."]}